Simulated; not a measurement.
{"property": "binding of a point defect to a dislocation", "host": "Cu", "host_structure": "fcc", "dislocation": "1/2⟨110⟩ edge dislocation", "burgers_vector": "1/2⟨110⟩, 2.52 Å long", "line": "⟨112⟩", "glide_plane": "{111}", "defect": "interstitial B", "series": ["Interstitials at the 1/2⟨110⟩ edge dislocation in Cu, by defect", "Interstitial B at the dislocations of Cu, by dislocation", "Interstitial B at the 1/2⟨110⟩ edge dislocation in fcc elements, by host"], "definition": "The defect's energy in the perfect crystal less that at its best place found at the core, each over the same cell without it, so that a positive value means attraction. The defect is defined by the atoms added and removed, and may take any shape.", "cell": "A periodic cell of 744 atoms, 8.7 Å long along the line, has two straight dislocations of opposite sign. Each lies 22 Å from the nearest other, and the cell was strained to cancel its mean normal stresses across the line, which leaves shear stresses of up to 0.7 GPa. Like dislocations repeat every 39 Å on a glide plane, which makes a split or spread core narrower than a lone one. One dislocation takes the defect.", "method": "Plane-wave PAW DFT in our DFT code, at 0 K, with no vibrations or spin–orbit coupling. Every run has a cutoff of 330 eV (the middle of its fade, and below the program's default for many elements), with our DFT code's larger frozen core for Cu, and Gaussian smearing of 0.25 eV. PBEsol relaxed the structures, at its own lattice. The values in r²SCAN and RPBE are single points on those, scaled to each one's own volume. Each supercell's energy follows our DFT code's search for lower electronic states, magnetic ones included. The reference is a perfect supercell of 288 atoms with the same length along the line. Forces are under 0.02 eV/Å, with the atoms over 10 Å across the line from the defect held, on a 1×1×2 k-mesh that is shifted by a quarter step. Half-shifted meshes of 2×2×7 and 3×3×7 in the two cells, run from the same moments with no new search, change PBEsol's binding by +0.06 eV, which is added to each method's value. They also decide between places within 0.08 eV.", "search": "At the core the learned potential PET-MAD made 72 relaxations, from unlike hollows and other places and from random leaps. DFT relaxed 4 structures: the lowest of those. The perfect crystal was searched likewise, with 1 in DFT.", "known_errors": "This kind of calculation narrowly missed its check against measurements. r²SCAN gave 9 of 13 bindings within a factor of 1.5 (median error 18%), while H in Al, N in Fe, O in Ta and Ag in Al were 36 to 70% too weak. Differences between like cases had 13 of 16 signs right, but a median error of 53%, where 50% was allowed. That covers only the hosts Al, Fe, Ni, Cu, Ag, Ta and W. In a test with embedded-atom potentials, this cell bound a vacancy 16% more strongly in Al and 26% more strongly in Cu than a cell over twice as wide. In 5 DFT repeats, a line at least half as long again changed the binding by 0.015 eV (3%) on average. In 11 random cases, a search twice as wide and from another seed changed none by over 0.03 eV (3%). On nine bindings in Al, Cu, Mo and W, eight of them in smaller cells, r²SCAN in VASP differed by 0.012 eV (2%) on average, and by at most 0.035 eV (9%). On 27 in Al, Nb and Ta it differed by 0.029 eV (4%) on average, and most for Fe, whose moments differed too: by 0.12 eV (14%) in Ta, and by 0.23 eV in Nb, where our DFT code found no binding. In 58 tests of r²SCAN, PBEsol and RPBE on small cells, these settings gave forces within 0.5% of those at 600 eV with the default cores.", "binding_energy_eV": {"PBEsol": 0.62, "r²SCAN": 0.6, "RPBE": 0.46}, "agreement": "All find attraction. They span 0.16 eV, or 29% of their mean size.", "by_place": {"about": "PBEsol's binding at each unlike place that it relaxed, on the relaxations' mesh, plus the finer meshes' change of the best place's binding. So the other rows can be 0.1 eV off.", "columns": ["x from the core's middle (Å)", "y", "the clean site's volume (% over the crystal's)", "nearest atoms", "binding (eV)"], "rows": [[-4.0, 0.7, 2.9, "6 Cu at 1.93–2.15 Å", 0.62], [0.0, 0.7, 1.2, "7 Cu at 1.95–2.21 Å", 0.61], [-5.2, 2.2, 4.5, "6 Cu at 1.94–2.03 Å", 0.44], [-1.3, 2.6, 4.0, "6 Cu at 1.92–2.08 Å", 0.43]]}, "structures_in_PBEsol": {"about": "Of the main states. Atoms are given in Å from the guest, with z along the line, and at the core y normal to {111}. The crystal's nearest neighbours are 2.52 Å apart. An interstitial's clean site is the six nearest atoms of the clean cell. A Löwdin charge depends on its basis, and suits only a comparison of the two places.", "clean_core": {"atoms_unlike_the_crystal's_by_common_neighbour_analysis_in_4.36_ang_of_line": {"bcc": 2, "hcp": 10, "other": 8}}, "at_the_core": {"ang_from_the_core's_middle": 4.1, "side": "on the glide plane", "clean_site's_Voronoi_volume_percent_over_the_crystal's": 2.9, "nearest_atoms": "6 Cu at 1.93–2.15 Å", "host_atoms_that_moved_over_0.3_bonds": 0, "Lowdin_charge_e": -1.5, "moment_added_to_the_cell_muB": 0.0, "atoms": ["B 0.00 0.00 0.00", "Cu 1.83 0.63 0.09", "Cu -1.80 0.66 -0.25", "Cu 0.52 -1.64 1.06", "Cu -0.80 -1.54 -1.10", "Cu 0.07 0.62 -2.06", "Cu 0.04 0.52 2.09", "Cu 0.02 2.40 0.44", "Cu 1.62 -1.45 -1.19", "Cu -1.89 -1.42 1.14", "Cu 1.49 2.60 -1.60", "Cu 2.91 -1.51 0.95", "Cu -1.34 2.65 -1.70", "Cu -2.73 0.70 2.06", "Cu 2.83 0.59 -2.17", "Cu -3.19 -1.39 -1.01", "Cu 0.44 -1.49 -3.33", "Cu -0.72 -1.53 3.28", "Cu 2.85 0.58 2.31", "Cu -0.81 -3.61 0.37"]}, "in_the_perfect_crystal": {"nearest_atoms": "6 Cu at 1.93–1.94 Å", "host_atoms_that_moved_over_0.3_bonds": 0, "Lowdin_charge_e": -1.51, "moment_added_to_the_cell_muB": 0.0, "atoms": ["B 0.00 0.00 0.00", "Cu 0.00 1.13 1.57", "Cu 0.00 -1.13 -1.57", "Cu -1.37 -1.12 0.79", "Cu 1.37 1.12 -0.79", "Cu -1.37 1.12 -0.79", "Cu 1.37 -1.12 0.79", "Cu 0.00 1.03 -2.91", "Cu 0.00 -1.03 2.92", "Cu -2.54 -1.04 -1.46", "Cu 2.54 1.04 1.46", "Cu -2.54 1.04 1.46", "Cu 2.54 -1.04 -1.46", "Cu 0.00 3.11 -0.01", "Cu 0.00 -3.11 0.01"]}}, "run_times": ["PBEsol relaxation of the host alone in the dipole's cell, with a search for lower electronic states, in our DFT code (744 atoms): 177 s on one H200.", "a search of a defect's sites and shapes, with the learned potential PET-MAD, 2 runs (288 to 744 atoms): 474 to 646 s each on 16 vCPUs (AMD EPYC).", "PBEsol relaxation of the defect in the dipole's cell, with a search for lower electronic states, in our DFT code, 4 runs (745 atoms): 169 to 179 s each on one H200.", "PBEsol single point of the host alone in the dipole's cell, on a finer mesh, in our DFT code (744 atoms): 81 s on one H200.", "PBEsol single point of the defect in the dipole's cell, on a finer mesh, in our DFT code, 2 runs (745 atoms): 98 to 102 s each on one H200.", "r²SCAN single point of the defect in the dipole's cell, with a search for lower electronic states, in our DFT code (745 atoms): 267 s on one H200.", "r²SCAN single point of the host alone in the dipole's cell, with a search for lower electronic states, in our DFT code (744 atoms): 252 s on one H200.", "RPBE single point of the defect in the dipole's cell, with a search for lower electronic states, in our DFT code (745 atoms): 165 s on one H100.", "RPBE single point of the host alone in the dipole's cell, with a search for lower electronic states, in our DFT code (744 atoms): 149 s on one H200.", "PBEsol relaxation of the host alone in the perfect supercell, with a search for lower electronic states, in our DFT code (288 atoms): 675 s on 16 vCPUs (AMD EPYC).", "PBEsol relaxation of the defect in the perfect supercell, with a search for lower electronic states, in our DFT code (289 atoms): 793 s on 16 vCPUs (AMD EPYC).", "PBEsol single point of the host alone in the perfect supercell, on a finer mesh, in our DFT code (288 atoms): 26 s on one H200.", "PBEsol single point of the defect in the perfect supercell, on a finer mesh, in our DFT code (289 atoms): 27 s on one H200.", "r²SCAN single point of the defect in the perfect supercell, with a search for lower electronic states, in our DFT code (289 atoms): 1,098 s on 16 vCPUs (AMD EPYC).", "r²SCAN single point of the host alone in the perfect supercell, with a search for lower electronic states, in our DFT code (288 atoms): 1,146 s on 16 vCPUs (AMD EPYC).", "RPBE single point of the defect in the perfect supercell, with a search for lower electronic states, in our DFT code (289 atoms): 929 s on 16 vCPUs (AMD EPYC).", "RPBE single point of the host alone in the perfect supercell, with a search for lower electronic states, in our DFT code (288 atoms): 707 s on 16 vCPUs (AMD EPYC)."]}